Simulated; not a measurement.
{"reaction": "RhCl(CO) + H2O → RhH(OH)Cl(CO)", "what": "Oxidative addition in the gas: the metal inserts into the O–H bond of H2O.", "about": "One reaction of two uncharged molecules in the gas. The first is a precursor for atomic layer or chemical vapour deposition, a fragment of one or the product of its earlier exchanges, and the other a co-reactant, etchant, by-product or radical that it may meet. Such reactions run where doses overlap, and are only analogues of those on a surface. The reaction was listed by rule, so the same pair may react faster in another way, and its molecules may never have been made. Each is taken as a monomer, though some, such as BH3 and many of Al's, dimerise. Formulas show which atoms are joined, and no multiple bonds.", "method": {"program": "PySCF 2.15.1, in Gaussian basis sets with density fitting. Elements beyond Kr have scalar-relativistic core potentials, and lighter ones no relativity.", "search": "The learned potential OrbMol-v2 searched each molecule's shapes, conformers and spins. It sought the path from random guesses with the bonds half made, and by drawing the free molecules together, and followed each saddle down on both sides. Isomers of one complex are taken to interconvert freely.", "structures": "The lowest few forms of each molecule and the lowest path's saddles were relaxed in ωB97X-D3(BJ), in def2-TZVP with def2-SVP on C and H. So were that path's intermediates, and the reactants' complex and the deepest one where the potential binds them by over 34 kJ/mol, in one whole spin. That functional also gave the harmonic vibrations (by finite differences), the dipoles, the Mayer bond orders and the Hirshfeld charges, whose free atoms are spherical, spin-restricted Hartree–Fock ones.", "energies": "Single points on those structures in def2-TZVPD, with no counterpoise correction. ωB97M-V is the main method, and each molecule has the spin that is lowest in it. Open shells are unrestricted, and so is a singlet saddle, pair's complex or molecule with a partly filled d shell, where ωB97X-D3(BJ) finds that lower. Those states were tested for stability only in that functional, from which the others start. The d⁰ molecules of Cr, Ru and Os were tested too, unless a doubt says otherwise, but are taken as open shells only where all four functionals prefer that by 8 kJ/mol or more, since exact exchange favours it. Other singlet molecules are restricted and untested. r²SCAN has no exact exchange, and usually puts barriers too low. Spin–orbit coupling is left out, but for the levels of free O, OH and halogen atoms, which are from separate first-order PBE0 runs in our DFT code.", "CCSD(T)": "On restricted Hartree–Fock orbitals with a frozen core, in def2-TZVPP, plus MP2's change on going to def2-QZVPP. It isn't extrapolated to a complete basis. Transition metals' outer s and p shells, and the d shells of Ga to Br and In to I, are correlated in these valence bases with no counterpoise correction, which overbinds their saddles and complexes (by up to 26 kJ/mol, or 39%, in a few tests in MP2).", "thermal_terms": "Ideal gases at 1 bar, of rigid rotors with unscaled harmonic vibrations, each in one conformer. The entropy of modes under about 100 cm⁻¹ is damped by Grimme's formula. All the methods share these terms.", "rates": "Transition-state theory from the free reactants over each saddle, with Eckart's tunnelling. That is in series with their meeting, as hard spheres 5 Å across, and with the products' parting, by detailed balance with such a meeting (or for a single product, with its falling apart at kT/h). They're forward rates, in the limit of high pressure, with any complex in a steady state. An error of 10 kJ/mol changes one eightfold at 300 °C. The shared entropies' error can be tenfold too, and isn't in the spread."}, "known_errors": ["Against measurements on small molecules, ωB97M-V missed three of our five marks. Its reaction enthalpies are off by 7 kJ/mol on average (8%) in 27 cases with no transition metal, which passed, and by 20 (24%) in 14 with one, which missed. Its 16 rates of abstraction are off threefold on average, which passed. Its 12 other rates are off twentyfold, and their changes between like cases by 106%, which missed. The worst are its only two of transition metals: Ti(NMe2)4 with NH3 is ten million times too slow, for no known reason, and Fe(CO)4 with H2, which changes spin, 20,000 times too fast. Its 20 activation energies are off by 7 kJ/mol (42%), which missed. In that order CCSD(T), which lacks that Ti case, is off by 6%, 16%, elevenfold, eightfold and 21%. Four more cases have no calculated rate. Nearly all the rates are of silanes and germanes, and none is of Mo, W, Ru, Rh or Ir, nor of an exchange between centres, a silylation, an addition to an oxo or a transfer of O.", "In 47 random cases with a rate, most of them small, a separate search from other random starts gave one over ten times higher in 1 (2%), by 300,000 times, and over ten times lower in 2.", "DFT refines only the potential's lowest saddle for a stage, unless that fails. "], "molecules": {"RhCl(CO)": {"spin": "triplet", "other_spins_over_it_kJ_mol": {"singlet, as one determinant that mixes spins (⟨S²⟩ is 0.80 in ωB97M-V), so the pure spin's gap can be twice this": {"ωB97M-V": 21.3, "PW6B95-D3(BJ)": 18.3, "PBE0-D3(BJ)": 21.6, "r²SCAN-D4": 25.5}}, "charges_e": ["Rh +0.40"], "dipole_D": 4.34, "symmetry_number": 1}, "H2O": {"spin": "singlet", "reacting_bonds": ["O–H 0.96 Å, order 1.00"], "dipole_D": 2.05, "symmetry_number": 2}, "RhH(OH)Cl(CO)": {"spin": "singlet", "reacting_bonds": ["Rh–O 1.91 Å, order 0.87", "Rh–H 1.50 Å, order 0.91"], "charges_e": ["Rh +0.50"], "dipole_D": 3.0, "symmetry_number": 1}}, "the_parted_bond_in_the_product": "O–H 2.54 Å, order 0.00", "reaction_enthalpy_at_298_K_kJ_mol": {"ωB97M-V": 10.7, "PW6B95-D3(BJ)": 2.9, "PBE0-D3(BJ)": -2.0, "r²SCAN-D4": -51.4, "CCSD(T)": -15.2, "range": "62.1 kJ/mol, 378% of their mean size", "signs": "differ"}, "of_which_zero_point_kJ_mol": 3.1, "reaction_entropy_at_298_K_J_mol_K": -135.6, "ωB97M-V_reaction_free_energy_at_1_bar_kJ_mol": {"100 °C": 61.1, "200 °C": 74.3, "300 °C": 87.3, "400 °C": 100.1}, "paths": [{"whole_spin": "singlet", "tries": 256, "path": "The lowest found. A lower one may exist.", "stages": [{"saddle_between": "the reactants' complex and the product, by descents in DFT", "imaginary_mode_cm-1": "1014i", "enthalpy_over_the_free_reactants_at_298_K_kJ_mol": {"ωB97M-V": 59.7, "PW6B95-D3(BJ)": 49.0, "PBE0-D3(BJ)": 43.6, "r²SCAN-D4": -1.9, "CCSD(T)": 26.4, "range": "61.6 kJ/mol, 171% of their mean size", "signs": "too near zero to tell"}, "of_which_zero_point_kJ_mol": -0.9, "entropy_at_298_K_J_mol_K": -138.7, "parting": ["O–H 1.53 Å, order 0.27"], "forming": ["Rh–O 2.00 Å, order 0.66", "Rh–H 1.54 Å, order 0.70"], "charge_on_the_first_reactants_atoms_e": 0.13, "structure_Å": "Rh 0.00 0.00 0.00; C 1.64 0.73 -0.04; O 2.68 1.19 -0.08; Cl -0.72 1.18 -1.78; O 0.10 -1.23 1.57; H 0.65 -1.38 0.15; H 0.91 -1.21 2.09"}]}, {"whole_spin": "triplet", "tries": 256, "path": "The lowest found. A lower one may exist.", "stages": [{"saddle_between": "the reactants' complex and the product, by descents in DFT", "imaginary_mode_cm-1": "955i", "enthalpy_over_the_free_reactants_at_298_K_kJ_mol": {"ωB97M-V": 157.7, "PW6B95-D3(BJ)": 152.0, "PBE0-D3(BJ)": 148.1, "r²SCAN-D4": 107.3, "CCSD(T)": 141.9, "range": "50.4 kJ/mol, 36% of their mean size", "signs": "agree"}, "of_which_zero_point_kJ_mol": -7.2, "entropy_at_298_K_J_mol_K": -111.2, "parting": ["O–H 1.63 Å, order 0.20"], "forming": ["Rh–O 2.02 Å, order 0.72", "Rh–H 1.53 Å, order 0.75"], "charge_on_the_first_reactants_atoms_e": 0.13, "spin_on_them": 1.8, "structure_Å": "Rh 0.00 0.00 0.00; C -1.81 0.87 0.04; O -2.77 1.44 -0.15; Cl -0.03 -1.59 -1.61; O 1.23 1.51 0.55; H 2.15 1.24 0.46; H 0.46 1.18 -0.85"}], "lowest_complexes_found": [{"what": "the reactants' complex", "enthalpy_over_the_free_reactants_at_298_K_kJ_mol": {"ωB97M-V": -57.4, "PW6B95-D3(BJ)": -54.1, "PBE0-D3(BJ)": -54.7, "r²SCAN-D4": -63.4, "range": "9.3 kJ/mol, 16% of their mean size", "signs": "agree"}, "entropy_at_298_K_J_mol_K": -111.4, "parting": ["O–H 0.98 Å, order 0.94"], "forming": ["Rh–O 2.43 Å, order 0.21", "Rh–H 2.59 Å, order 0.00"], "charge_on_the_first_reactants_atoms_e": -0.09, "spin_on_them": 1.93}]}], "rates": {"whole_spin": "singlet", "°C": [100, 200, 300, 400], "log10_rate_constant_cm3_per_molecule_and_s": {"ωB97M-V": [-21.7, -19.8, -18.5, -17.6], "PW6B95-D3(BJ)": [-20.2, -18.6, -17.5, -16.7], "PBE0-D3(BJ)": [-19.4, -18.0, -17.0, -16.3], "r²SCAN-D4": [-13.2, -13.1, -12.9, -12.8], "CCSD(T)": [-17.0, -16.1, -15.5, -15.0], "range": [8.5, 6.7, 5.6, 4.8]}, "ωB97M-V_log10_chance_per_collision": [-12.4, -10.6, -9.3, -8.4], "ωB97M-V_limited_at_300_°C_by": "a saddle", "ωB97M-V_tunnelling_factor_at_the_highest_saddle": [2.0, 1.5, 1.3, 1.2]}, "doubts": ["A single product has to lose its energy in collisions, so at a reactor's low pressure the rate can be far lower, or the product may fall apart in another way.", "Some of these results are doubtful; see the notes after them."], "notes_on_the_results": {"doubts": ["The rate is the singlet path's, which the reactants in their lowest spins can reach only by a change of spin. That crossing wasn't calculated, and can make it far slower.", "The triplet path, which the reactants enter with no crossing, gives a log10 rate constant of -26.2 at 300 °C in ωB97M-V, which is what would remain if they never crossed on the way in."]}, "run_times": ["search over shapes, conformers and spins, with the learned potential OrbMol-v2, 3 runs (3 to 7 atoms): 13 to 39 s each on 4 vCPUs (Intel Xeon).", "ωB97X-D3(BJ) relaxations and vibrations, and single points in four functionals, in PySCF, 2 runs (4 to 7 atoms): 345 to 1,669 s each on 16 vCPUs (AMD EPYC, Intel Xeon).", "ωB97X-D3(BJ) relaxations and vibrations, and single points in four functionals, in PySCF (3 atoms): 18 s on 4 vCPUs (AMD EPYC).", "search for a reaction's path, with the learned potential OrbMol-v2, 6 runs (7 atoms): 76 to 300 s each on 16 vCPUs (AMD EPYC, Intel Xeon).", "ωB97X-D3(BJ) saddle search and vibrations, and single points in four functionals, in PySCF, 2 runs (7 atoms): 552 to 1,144 s each on 8 vCPUs (AMD EPYC).", "CCSD(T) in a triple-zeta basis, and MP2 in that and a quadruple-zeta one, in PySCF, 3 runs (4 to 7 atoms): 305 to 470 s each on 8 vCPUs (AMD EPYC).", "ωB97X-D3(BJ) relaxation of a complex, its vibrations, and single points in four functionals, in PySCF (7 atoms): 483 s on 8 vCPUs (Intel Xeon).", "CCSD(T) in a triple-zeta basis, and MP2 in that and a quadruple-zeta one, in PySCF (7 atoms): 2,026 s on 16 vCPUs (AMD EPYC).", "CCSD(T) in a triple-zeta basis, and MP2 in that and a quadruple-zeta one, in PySCF (3 atoms): 5 s on 4 vCPUs (AMD EPYC)."]}